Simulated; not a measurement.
{"property": "how strain changes a point defect's energies", "host": "hexagonal La2O3", "formula": "La2O3", "defect": "Sr on a site of La paired with Zr on a site of La", "symbol": "Sr_La–Zr_La", "method": "Plane-wave PAW DFT, in a supercell of 120 sites with one k-point away from Γ, Gaussian smearing of 0.01 eV and no symmetry, at 0 K and without vibrations, dispersion or spin–orbit coupling. Each charge starts from its own lowest site, structure and spin, which a search of many sites, rebonded shapes and random moves had found in r²SCAN and HSE06, without strain and with an older build. HSE06 relaxed the atoms to 0.005 eV/Å without strain, and to 0.01 at each strain of the series. DD-r²SCAN and r²SCAN each moved the atoms again, without strain. Each method has its own lattice and elastic constants, and its cutoff's middle is 510 eV in HSE06, 570 eV in DD-r²SCAN and 570 eV in r²SCAN. DD-r²SCAN is a dielectric-dependent global hybrid on r²SCAN, whose 22.5% of exact exchange is the inverse of r²SCAN's optical permittivity. Each relaxed cell was searched for lower electronic states. A strained one starts from the unstrained structure and magnetic order, so another form may come lower under strain. Dipoles come from the stress less the perfect supercell's, averaged over the defect's own symmetry.", "known_error": "Against measurements, and as a share of their mean size, HSE06 missed the volumes of 12 dopants in Si, Ge, GaAs and diamond by 20% on average, the pressure shifts of 16 levels in Si, Ge, GaAs and InP by 19%, and the traceless dipoles of 6 defects in Si and diamond by 26%, with every clear sign right. Most of those levels' shifts are largely the band's own. No other host was checked, and so no oxide or nitride.", "definitions": "Strain and stress are positive in tension. The conventional cell's a lies along x and its b in the plane of x and y, and tensors are listed as xx, yy, zz, yz, xz and xy. The elastic dipole is minus the formation energy's slope in the strain, with the atoms' chemical potentials fixed. The relaxation volume is that energy's slope in the pressure, where 1 Å³ is 6.24 meV/GPa. It's the crystal's change of volume at a fixed number of sites. An atom's listed neighbours are only its nearest, and may leave out bonds that are over about a tenth longer. Under biaxial strain the crystal is a film on the named plane with a free face, and under uniaxial stress a bar along the named direction with free sides, both by linear elasticity. Slopes are for the printed orientation under each equivalent plane or direction. The series takes at each sign the one that lowers the energy most, as if the defect could turn. The values hold only for the printed form and its copies under the host's symmetry. Any form on an unlike site or along an unlike bond wasn't strained, though it can lie close in energy and have slopes of the other sign.", "notes": ["By the search it can also take the charge -2, -1 and +1, at which it wasn't strained."], "host_crystal": {"space_group": "P-3m1", "a_b_c_Å": {"HSE06": [3.919, 3.919, 6.139], "DD-r²SCAN": [3.923, 3.923, 6.111], "r²SCAN": [3.935, 3.935, 6.127]}, "volume_per_atom_Å3": {"HSE06": 16.33, "DD-r²SCAN": 16.29, "r²SCAN": 16.43}, "bulk_modulus_GPa": {"HSE06": 117, "DD-r²SCAN": 121, "r²SCAN": 116}, "elastic_constants_in_HSE06_GPa": {"C11": 215, "C12": 127, "C13": 83, "C14": 35, "C24": -35, "C33": 138, "C44": 63, "C56": 35, "C66": 44}, "band_gap_eV": {"HSE06": 5.28, "DD-r²SCAN": 6.05, "r²SCAN": 4.23}, "gap_under_pressure_meV_per_GPa": {"HSE06": 5.2, "DD-r²SCAN": 3.0, "r²SCAN": 1.8}}, "states": [{"charge": 0, "net_spin_μB": 0, "structure_in_HSE06": {"point_group_within_0.1_Å": "m", "in_words": "One Zr has 5 O at 2.03 to 2.18 Å, and lies 0.35 Å from a site of La, which in the perfect crystal has 7 neighbours at a mean 2.53 Å. One Sr has 3 O at 2.40 to 2.44 Å and 3 O at 2.73 to 2.85 Å, and lies on a site of La, which in the perfect crystal has 7 neighbours at a mean 2.53 Å. The host's other largest moves are O by 0.61 Å and O by 0.57 Å.", "nearest_atoms_Å": ["Zr 0.00 -1.19 -1.46", "Sr 0.00 1.19 1.44", "O 0.00 0.83 -1.50", "O 1.85 -2.00 -1.07", "O -1.85 -2.00 -1.07", "O 0.00 -1.10 0.60", "O 0.00 -2.76 -2.98", "O 1.92 2.37 0.62", "O -1.92 2.37 0.62", "O 2.00 0.03 2.90", "O -2.00 0.03 2.90", "O 0.00 3.61 2.95"]}, "Bader_charges_and_volumes_in_HSE06": "Zr +2.61 e and 11.6 Å³; Sr +1.59 e and 16.9 Å³; the perfect host's La +2.13 e and 18.6 Å³; the perfect host's O -1.42 e and 14.8 Å³", "elastic_dipole_eV": {"HSE06": [-3.6, -7.8, -1.8, -0.8, 0.0, 0.0], "DD-r²SCAN": [-5.2, -9.3, -3.1, -0.9, 0.0, 0.0], "r²SCAN": [-4.9, -8.6, -3.1, -0.9, 0.0, 0.0]}, "relaxation_volume_Å3": {"HSE06": -4.5, "DD-r²SCAN": -6.2, "r²SCAN": -6.1}, "slopes_of_the_formation_energy": {"meV_per_%_of_biaxial_strain": {"(0 0 1)": {"HSE06": 92, "DD-r²SCAN": 105, "r²SCAN": 97}}, "meV_per_%_of_strain_under_uniaxial_stress": {"[1 0 0]": {"HSE06": -27, "DD-r²SCAN": -20, "r²SCAN": -18}, "[1 1 0], [0 1 0]": {"HSE06": 37, "DD-r²SCAN": 41, "r²SCAN": 37}}}}], "agreement_of_the_methods": "Each of the defect's volumes and slopes has 3 methods. Of the 4 that aren't close to zero, they agree on every sign, and their range is a median 20% of the largest size.", "series_in_HSE06": {"hydrostatic_pressure": {"volume_change_%": [-1.5, 0.0, 1.5], "pressure_GPa": [1.81, 0.0, -1.7], "band_gap_eV": [5.284, 5.28, 5.272], "charge_0": {"change_in_formation_energy_meV": [-60, 0, 39], "mean_distance_from_Zr_to_its_5_nearest_O_Å": [2.076, 2.075, 2.075], "mean_distance_from_Sr_to_its_3_nearest_O_Å": [2.404, 2.415, 2.427]}}, "biaxial_strain_on_(0 0 1)": {"strain_%": [-2.0, -1.0, 0.0, 1.0, 2.0], "stress_GPa": [-5.24, -2.52, 0.0, 2.3, 4.39], "volume_change_per_unit_strain": 0.79, "band_gap_eV": [5.377, 5.353, 5.28, 5.163, 5.05], "charge_0": {"change_in_formation_energy_meV": [-228, -103, 0, 79, 130], "mean_distance_from_Zr_to_its_5_nearest_O_Å": [2.069, 2.073, 2.075, 2.078, 2.079], "mean_distance_from_Sr_to_its_3_nearest_O_Å": [2.389, 2.401, 2.415, 2.43, 2.445]}}, "uniaxial_stress_along_[1 0 0]_unless_another_is_named": {"strain_%": [-1.0, 0.0, 1.0], "stress_GPa": [-0.83, 0.0, 0.81], "volume_change_per_unit_strain": 0.13, "band_gap_eV": [5.257, 5.28, 5.249], "charge_0": {"direction": ["[1 1 0]", null, "[1 0 0]"], "change_in_formation_energy_meV": [-43, 0, -34], "mean_distance_from_Zr_to_its_5_nearest_O_Å": [2.074, 2.075, 2.073], "mean_distance_from_Sr_to_its_3_nearest_O_Å": [2.414, 2.415, 2.419]}}}, "run_times": ["HSE06 relaxation and search for lower states of the perfect supercell, in the DFT code (120 atoms): 48 s on one H200.", "HSE06 relaxation and search for lower states, in the DFT code (120 atoms): 33 s on one H100.", "HSE06 relaxations and searches for lower states under strain of the perfect supercell, in the DFT code, 4 runs (120 atoms): 49 to 87 s each on one H200.", "HSE06 relaxations and searches for lower states under strain, in the DFT code (120 atoms): 202 s on one H100.", "DD-r²SCAN relaxation and search for lower states of the perfect supercell, in the DFT code (120 atoms): 39 s on one H200.", "DD-r²SCAN relaxation and search for lower states, in the DFT code (120 atoms): 45 s on one H100.", "r²SCAN relaxation and search for lower states of the perfect supercell, in the DFT code (120 atoms): 177 s on 8 vCPUs (AMD EPYC).", "r²SCAN relaxation and search for lower states, in the DFT code (120 atoms): 453 s on 8 vCPUs (AMD EPYC 9755)."]}